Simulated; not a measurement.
{"reaction": "Ti(N(CH3)2)4 + NH3 → Ti(N(CH3)2)3(NH2) + HN(CH3)2", "what": "Protolysis in the gas: the NH2 of NH3 takes the place of N(CH3)2 on Ti, and that leaves with its H.", "about": "One reaction of two uncharged molecules in the gas. The first is a precursor for atomic layer or chemical vapour deposition, a fragment of one or the product of its earlier exchanges, and the other a co-reactant, etchant, by-product or radical that it may meet. Such reactions run where doses overlap, and are only analogues of those on a surface. The reaction was listed by rule, so the same pair may react faster in another way, and its molecules may never have been made. Each is taken as a monomer, though some, such as BH3 and many of Al's, dimerise. Formulas show which atoms are joined, and no multiple bonds.", "method": {"program": "PySCF 2.15.1, in Gaussian basis sets with density fitting. Elements beyond Kr have scalar-relativistic core potentials, and lighter ones no relativity.", "search": "The learned potential OrbMol-v2 searched each molecule's shapes, conformers and spins. It sought the path from random guesses with the bonds half made, and by drawing the free molecules together, and followed each saddle down on both sides. Isomers of one complex are taken to interconvert freely.", "structures": "The lowest few forms of each molecule and the lowest path's saddles were relaxed in ωB97X-D3(BJ), in def2-TZVP with def2-SVP on C and H. So were that path's intermediates, and the reactants' complex and the deepest one where the potential binds them by over 34 kJ/mol, in one whole spin. That functional also gave the harmonic vibrations (by finite differences), the dipoles, the Mayer bond orders and the Hirshfeld charges, whose free atoms are spherical, spin-restricted Hartree–Fock ones.", "energies": "Single points on those structures in def2-TZVPD, with no counterpoise correction. ωB97M-V is the main method, and each molecule has the spin that is lowest in it. Open shells are unrestricted, and so is a singlet saddle, pair's complex or molecule with a partly filled d shell, where ωB97X-D3(BJ) finds that lower. Those states were tested for stability only in that functional, from which the others start. The d⁰ molecules of Cr, Ru and Os were tested too, unless a doubt says otherwise, but are taken as open shells only where all four functionals prefer that by 8 kJ/mol or more, since exact exchange favours it. Other singlet molecules are restricted and untested. r²SCAN has no exact exchange, and usually puts barriers too low. Spin–orbit coupling is left out, but for the levels of free O, OH and halogen atoms, which are from separate first-order PBE0 runs in our DFT code.", "thermal_terms": "Ideal gases at 1 bar, of rigid rotors with unscaled harmonic vibrations, each in one conformer. The entropy of modes under about 100 cm⁻¹ is damped by Grimme's formula. All the methods share these terms.", "rates": "Transition-state theory from the free reactants over each saddle, with Eckart's tunnelling. That is in series with their meeting, as hard spheres 5 Å across, and with the products' parting, by detailed balance with such a meeting (or for a single product, with its falling apart at kT/h). They're forward rates, in the limit of high pressure, with any complex in a steady state. An error of 10 kJ/mol changes one eightfold at 300 °C. The shared entropies' error can be tenfold too, and isn't in the spread."}, "known_errors": ["Against measurements on small molecules, ωB97M-V missed three of our five marks. Its reaction enthalpies are off by 7 kJ/mol on average (8%) in 27 cases with no transition metal, which passed, and by 20 (24%) in 14 with one, which missed. Its 16 rates of abstraction are off threefold on average, which passed. Its 12 other rates are off twentyfold, and their changes between like cases by 106%, which missed. The worst are its only two of transition metals: Ti(NMe2)4 with NH3 is ten million times too slow, for no known reason, and Fe(CO)4 with H2, which changes spin, 20,000 times too fast. Its 20 activation energies are off by 7 kJ/mol (42%), which missed. In that order CCSD(T), which lacks that Ti case, is off by 6%, 16%, elevenfold, eightfold and 21%. Four more cases have no calculated rate. Nearly all the rates are of silanes and germanes, and none is of Mo, W, Ru, Rh or Ir, nor of an exchange between centres, a silylation, an addition to an oxo or a transfer of O.", "In 47 random cases with a rate, most of them small, a separate search from other random starts gave one over ten times higher in 1 (2%), by 300,000 times, and over ten times lower in 2.", "DFT refines only the potential's lowest saddle for a stage, unless that fails. "], "molecules": {"Ti(N(CH3)2)4": {"spin": "singlet", "reacting_bonds": ["Ti–N 1.90 Å, order 0.96"], "dipole_D": 0.0, "symmetry_number": 2}, "NH3": {"spin": "singlet", "reacting_bonds": ["H–N 1.01 Å, order 1.00"], "dipole_D": 1.7, "symmetry_number": 3}, "Ti(N(CH3)2)3(NH2)": {"spin": "singlet", "reacting_bonds": ["Ti–N 1.93 Å, order 1.04"], "dipole_D": 0.42, "symmetry_number": 1}, "HN(CH3)2": {"spin": "singlet", "reacting_bonds": ["H–N 1.01 Å, order 0.98"], "dipole_D": 1.07, "symmetry_number": 1}}, "reaction_enthalpy_at_298_K_kJ_mol": {"ωB97M-V": 10.5, "PW6B95-D3(BJ)": 13.2, "PBE0-D3(BJ)": 13.6, "r²SCAN-D4": 13.4, "range": "3.1 kJ/mol, 24% of their mean size", "signs": "agree"}, "of_which_zero_point_kJ_mol": 3.3, "reaction_entropy_at_298_K_J_mol_K": 37.8, "ωB97M-V_reaction_free_energy_at_1_bar_kJ_mol": {"100 °C": -4.2, "200 °C": -8.9, "300 °C": -13.8, "400 °C": -18.8}, "paths": [{"whole_spin": "singlet", "tries": 200, "path": "The lowest found. A lower one may exist.", "stages": [{"saddle_between": "the reactants' complex and the products' complex, by descents on the potential, whose saddle is like this one", "imaginary_mode_cm-1": "1274i", "enthalpy_over_the_free_reactants_at_298_K_kJ_mol": {"ωB97M-V": 47.7, "PW6B95-D3(BJ)": 51.3, "PBE0-D3(BJ)": 42.9, "r²SCAN-D4": 41.8, "range": "9.5 kJ/mol, 21% of their mean size", "signs": "agree"}, "of_which_zero_point_kJ_mol": 0.8, "entropy_at_298_K_J_mol_K": -171.2, "parting": ["Ti–N 2.15 Å, order 0.58", "H–N 1.30 Å, order 0.48"], "forming": ["Ti–N 2.21 Å, order 0.63", "H–N 1.28 Å, order 0.43"], "charge_on_the_first_reactants_atoms_e": 0.03, "structure_Å": "Ti 0.00 0.00 0.00; C 2.92 -0.15 0.56; H 3.65 -0.70 -0.06; H 2.82 0.87 0.16; H 3.34 -0.08 1.58; N 1.63 -0.82 0.57; C 1.73 -2.16 1.09; H 0.74 -2.64 1.13; H 2.38 -2.80 0.46; H 2.15 -2.17 2.11; C -1.44 1.14 -2.53; H -1.67 0.92 -3.59; H -1.35 2.24 -2.43; H -2.30 0.83 -1.92; N -0.25 0.44 -2.09; C 0.93 0.67 -2.90; H 0.74 0.44 -3.97; H 1.75 0.02 -2.56; H 1.30 1.71 -2.85; C 0.70 2.05 1.74; H 0.61 1.12 2.31; H 0.00 2.79 2.18; H 1.73 2.44 1.90; N 0.43 1.84 0.33; C 0.55 3.07 -0.41; H -0.16 3.84 -0.04; H 0.34 2.91 -1.48; H 1.57 3.50 -0.33; C -2.00 -1.42 1.68; H -1.32 -2.24 1.44; H -2.06 -1.33 2.79; H -3.01 -1.71 1.32; N -1.56 -0.17 1.08; C -2.43 0.93 1.44; H -3.47 0.74 1.10; H -2.08 1.86 0.97; H -2.46 1.09 2.54; N -0.55 -1.82 -1.13; H -1.47 -2.23 -1.03; H 0.13 -2.56 -1.28; H -0.47 -0.81 -1.94"}], "lowest_complexes_found": [{"what": "the products' complex", "enthalpy_over_the_free_reactants_at_298_K_kJ_mol": {"ωB97M-V": -27.6, "PW6B95-D3(BJ)": -22.8, "PBE0-D3(BJ)": -19.0, "r²SCAN-D4": -20.8, "range": "8.6 kJ/mol, 38% of their mean size", "signs": "agree"}, "entropy_at_298_K_J_mol_K": -160.8, "parting": ["Ti–N 2.43 Å, order 0.24", "H–N 2.89 Å, order 0.00"], "forming": ["Ti–N 1.94 Å, order 1.08", "H–N 1.01 Å, order 0.95"], "charge_on_the_first_reactants_atoms_e": 0.08}]}], "rates": {"°C": [100, 200, 300, 400], "log10_rate_constant_cm3_per_molecule_and_s": {"ωB97M-V": [-21.5, -20.0, -18.9, -18.1], "PW6B95-D3(BJ)": [-22.0, -20.4, -19.2, -18.4], "PBE0-D3(BJ)": [-20.8, -19.4, -18.5, -17.7], "r²SCAN-D4": [-20.6, -19.3, -18.4, -17.6], "range": [1.4, 1.1, 0.8, 0.8]}, "ωB97M-V_log10_chance_per_collision": [-12.2, -10.7, -9.7, -9.0], "ωB97M-V_limited_at_300_°C_by": "a saddle", "ωB97M-V_tunnelling_factor_at_the_highest_saddle": [3.1, 2.0, 1.6, 1.4]}, "run_times": ["search over shapes, conformers and spins, with the learned potential OrbMol-v2, 2 runs (31 to 37 atoms): 112 to 260 s each on 16 vCPUs (AMD EPYC, Intel Xeon).", "ωB97X-D3(BJ) relaxations and vibrations, and single points in four functionals, in PySCF, 2 runs (31 to 37 atoms): 3,062 to 5,897 s each on 16 vCPUs (AMD EPYC, Intel Xeon).", "search over shapes, conformers and spins, with the learned potential OrbMol-v2, 2 runs (4 to 10 atoms): 12 to 25 s each on 4 vCPUs (AMD EPYC).", "ωB97X-D3(BJ) relaxations and vibrations, and single points in four functionals, in PySCF, 2 runs (4 to 10 atoms): 16 to 95 s each on 4 vCPUs (AMD EPYC).", "search for a reaction's path, with the learned potential OrbMol-v2, 2 runs (41 atoms): 1,361 to 2,110 s each on 16 vCPUs (AMD EPYC, Intel Xeon).", "ωB97X-D3(BJ) saddle search and vibrations, and single points in four functionals, in PySCF (41 atoms): 4,890 s on 32 vCPUs (AMD EPYC).", "ωB97X-D3(BJ) relaxation of a complex, its vibrations, and single points in four functionals, in PySCF (41 atoms): 5,467 s on 32 vCPUs (AMD EPYC)."]}